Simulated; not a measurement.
{"material": "amorphous Si₆₇Sr₂₄Al₉ oxide", "family": "silicate, aluminate and oxynitride glasses", "design": {"Al": 9, "Mg": 0, "Sr": 24, "La": 0, "Y": 0, "Sc": 0, "Ta": 0, "Ti": 0, "nitrogen": 0}, "nominal_atomic_percent": {"Si": 24.68, "Sr": 8.84, "Al": 3.31, "O": 63.17}, "method": "One small cell of this glass, which a learned potential quenched from the melt. r²SCAN in the DFT code relaxed the atoms without spin, in a cell whose volume the potential had set, and HSE06 was run on the result. A gap lies between a cell's highest filled and lowest empty levels at Γ, so tail and defect states count. The formation energy is from the elements' crystals and O₂ and N₂ molecules, with no correction. The quench is many orders of magnitude faster than any real melt's, and the glass has no hydrogen or pores, so a deposited film may be denser or lighter. This composition may crystallise or unmix when it is really melted.", "check_against_measurements": "None of these values has been checked against measurements.", "atoms_in_the_cell": {"Al": 2, "O": 50, "Si": 20, "Sr": 7}, "shows_crystalline_order": false, "formation_energy_ev_per_atom": -3.024, "r2scan_gap_ev": 4.208, "hse06_gap_ev": 5.263, "relaxation": {"converged": true, "steps": 10, "energy_change_ev": -0.206, "largest_force_left_ev_per_angstrom": 0.046}, "structure_from_the_learned_potential": {"cubic_cell_side_angstrom": 10.569, "positions_angstrom": {"Al": [[2.785, 0.583, 1.034], [0.901, 5.625, 9.169]], "O": [[10.528, 7.64, 5.273], [8.237, 3.077, 4.863], [1.024, 8.019, 2.637], [0.802, 3.676, 2.918], [3.397, 3.945, 9.218], [9.992, 8.499, 0.583], [8.019, 4.296, 9.189], [7.557, 6.23, 1.578], [9.574, 5.585, 3.031], [6.73, 8.563, 5.708], [7.057, 0.267, 1.42], [4.605, 5.809, 7.764], [3.258, 3.482, 3.941], [0.032, 8.903, 8.516], [1.699, 9.784, 0.807], [6.235, 7.873, 7.984], [10.501, 1.758, 5.182], [3.901, 7.881, 9.233], [3.447, 3.795, 6.546], [10.38, 4.451, 5.306], [9.852, 6.447, 9.148], [2.186, 0.211, 7.121], [10.5, 10.369, 2.65], [6.744, 10.449, 7.729], [8.978, 1.168, 10.227], [4.342, 10.319, 1.275], [4.539, 1.283, 8.051], [9.379, 2.999, 7.284], [8.029, 10.409, 4.51], [4.883, 6.461, 1.916], [5.959, 6.279, 10.027], [4.483, 9.622, 6.7], [2.402, 1.498, 2.502], [5.616, 3.501, 5.073], [8.045, 7.812, 3.643], [7.532, 4.79, 6.602], [6.205, 8.456, 0.817], [7.735, 2.728, 1.383], [1.382, 7.082, 10.076], [2.285, 1.723, 10.31], [2.4, 8.442, 4.861], [5.901, 9.375, 3.255], [7.174, 5.396, 4.104], [6.326, 1.49, 9.897], [1.525, 5.973, 3.976], [2.852, 3.777, 1.274], [3.896, 1.44, 5.494], [0.939, 4.093, 10.021], [6.809, 2.504, 7.524], [1.931, 5.578, 7.767]], "Si": [[6.104, 6.812, 0.995], [7.586, 1.473, 0.381], [0.307, 4.95, 3.842], [8.083, 6.303, 3.123], [4.077, 3.069, 5.263], [7.922, 3.661, 7.798], [7.056, 4.183, 5.145], [6.019, 9.173, 7.029], [3.356, 4.776, 7.81], [5.838, 9.795, 1.674], [9.699, 3.005, 5.681], [2.349, 3.109, 2.672], [6.141, 1.294, 8.328], [5.133, 6.969, 8.814], [0.418, 9.227, 1.691], [3.726, 0.534, 6.878], [10.529, 7.874, 9.738], [1.194, 7.585, 4.259], [2.382, 3.345, 10.338], [7.21, 9.123, 4.224]], "Sr": [[8.8, 7.182, 6.855], [3.163, 7.759, 1.013], [0.199, 0.849, 8.69], [9.14, 4.423, 0.571], [2.27, 8.213, 7.324], [8.875, 1.383, 3.109], [1.54, 0.18, 4.536]]}}, "structure_relaxed_by_dft": {"cubic_cell_side_angstrom": 10.569, "positions_angstrom": {"Al": [[2.817, 0.569, 1.056], [0.92, 5.574, 9.197]], "O": [[10.478, 7.597, 5.327], [8.233, 3.15, 4.86], [0.897, 8.127, 2.699], [0.822, 3.727, 2.903], [3.421, 3.905, 9.204], [9.988, 8.523, 0.562], [7.948, 4.279, 9.203], [7.557, 6.241, 1.59], [9.566, 5.601, 3.008], [6.701, 8.499, 5.707], [7.098, 0.232, 1.389], [4.633, 5.798, 7.797], [3.253, 3.52, 3.927], [0.224, 8.833, 8.572], [1.7, 9.792, 0.839], [6.178, 7.893, 8.008], [10.479, 1.819, 5.168], [3.858, 7.813, 9.305], [3.46, 3.817, 6.535], [10.401, 4.505, 5.282], [9.891, 6.437, 9.106], [2.193, 0.221, 7.075], [10.41, 10.499, 2.548], [6.725, 10.431, 7.698], [8.917, 0.955, 9.986], [4.363, 10.341, 1.34], [4.546, 1.295, 8.006], [9.379, 3.124, 7.268], [8.116, 10.342, 4.646], [4.885, 6.352, 1.928], [5.996, 6.279, 10.041], [4.478, 9.636, 6.653], [2.384, 1.534, 2.489], [5.619, 3.521, 5.024], [8.084, 7.847, 3.63], [7.447, 4.815, 6.634], [6.122, 8.426, 0.869], [7.935, 2.626, 1.238], [1.354, 6.934, 10.257], [2.344, 1.693, 10.305], [2.319, 8.507, 4.858], [5.963, 9.432, 3.287], [7.181, 5.466, 4.135], [6.314, 1.477, 9.878], [1.512, 6.046, 3.928], [2.851, 3.797, 1.245], [3.892, 1.469, 5.461], [0.939, 3.998, 9.98], [6.846, 2.465, 7.482], [1.97, 5.591, 7.808]], "Si": [[6.079, 6.783, 1.023], [7.647, 1.372, 0.276], [0.311, 4.995, 3.815], [8.091, 6.337, 3.123], [4.08, 3.091, 5.24], [7.89, 3.668, 7.798], [7.047, 4.236, 5.152], [6.0, 9.159, 7.011], [3.385, 4.775, 7.827], [5.861, 9.8, 1.693], [9.701, 3.073, 5.673], [2.352, 3.142, 2.646], [6.146, 1.273, 8.309], [5.121, 6.966, 8.868], [0.359, 9.304, 1.681], [3.728, 0.546, 6.836], [0.029, 7.817, 9.793], [1.12, 7.627, 4.283], [2.405, 3.312, 10.318], [7.241, 9.121, 4.265]], "Sr": [[8.775, 7.156, 6.88], [3.139, 7.691, 1.169], [0.292, 0.733, 8.78], [9.099, 4.49, 0.54], [2.322, 8.205, 7.302], [8.722, 1.385, 3.171], [1.481, 0.236, 4.487]]}}, "run_times": ["a learned potential's quench at 7 K/ps in LAMMPS, 4 melts to a run, 4 runs (399 to 402 atoms): 4,581 to 4,897 s each on 4 vCPUs (AMD EPYC).", "a learned potential's quench of 6 small cells in LAMMPS (79 atoms): 172 s on 4 vCPUs (AMD EPYC).", "r²SCAN relaxation, 6 runs (79 to 81 atoms): 30 to 119 s each on 16 vCPUs (Intel Xeon).", "r²SCAN single point, 6 runs (79 to 81 atoms): 6 to 16 s each on 16 vCPUs (AMD EPYC, Intel Xeon).", "HSE06 single point, 6 runs (79 to 81 atoms): 17 to 45 s each on 16 vCPUs (AMD EPYC, Intel Xeon)."]}